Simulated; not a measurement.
{"material": "Pm-3n V₃Sb(100) on I4/mcm Ba₃SiO₅(001)", "family": "metals on semiconductors and insulators", "design": {"substrate": "Ba3SiO5", "film": "V3Sb", "fit": 1}, "method": "One abrupt interface between two stoichiometric slabs in vacuum, at 0 K, with the film strained to the substrate. Indices are on the axes of each space group's standard setting. Each crystal was relaxed beforehand in r²SCAN+rVV10 in VASP. The learned potential PET-MAD ranked its faces and endings, and with D3 chose the arrangement, and but for magnetic metals and some other magnets set the film's thinning and inner displacements and each slab's far face, which DFT holds as they are. r²SCAN+rVV10 in our DFT code (PAW, 480 eV, dipole correction) relaxed up to 6 Å on each side of the interface, and the same atoms of each slab alone, for up to three pairs of endings. The values are those of the pair with the highest work of separation less the cost of its two cuts, which is the potential's less what the bare slabs gain in DFT. Band edges are those of the unstrained bulk crystals in HSE06, plus any spin–orbit shift from r²SCAN in VASP, lined up by the atoms' potentials in each slab's middle, and followed to the interface along any field there.", "check_against_measurements": {"summary": "The barriers were compared with published measurements on 249 pairs, whatever face was measured and with a pair's two barriers related by its measured gap, and were 0.45 eV off for electrons and 0.53 for holes (root mean square), with the largest misses on wide gaps. Their differences between two substrates under one metal beat predicting none, though for electrons only narrowly without the gaps of over 5 eV, but those between two metals on one substrate didn't: they were 0.44 eV off against 0.38, though 70% of those measured at 0.2 eV or more had the right sign. The works were compared with those of 62 pairs, mostly from liquid drops on ceramics or glass and then raised by 28% (the median by which the solid metals' calculated surface energies exceed their liquids' measured surface tensions), and were 0.76 J/m² too high on average, most of all on nitrides, SiC and diamond, and their differences were worse than predicting none (1.04 against 0.54 J/m²). The dipole is unchecked. Where two metals' barriers were calculated to differ by 0.65 eV or more, the measured difference was typically a third of that, so a ranking of metals is the calculation's, and may not hold in real contacts. The 25 electron barriers that were calculated at 0.6 eV or less, with 1.5 eV or more for holes, were 0.5 eV too low on average. About a fifth of the library was added after this comparison: most of its magnets, ordered alloys and semimetals, every crystal of over 24 atoms, and those with Pr, Nd or a noble gas. Eleven electron barriers with those metals, seven of them Cr's, were then 0.77 eV off, or 0.43 without Cr on BN, which was 2.2 eV too low. Three more were stopped unfinished.", "properties": {"electron barrier": {"bar": "missed, with an error in a change of substrate of 0.63 eV, against a bar of 0.40 and 1.31 for predicting no change", "least_change_taken_as_resolved": "0.65 eV"}, "hole barrier": {"bar": "missed, with an error in a change of substrate of 0.80 eV, against a bar of 0.40 and 1.71 for predicting no change", "least_change_taken_as_resolved": "0.8 eV"}}, "failed": {"a barrier's change between two metals on one substrate": "an error of 0.44 eV, against a bar of 0.40 and 0.38 for predicting no change", "work of separation": "an error in a change of 1.04 J/m², against a bar of 0.45 and 0.54 for predicting no change"}}, "known_limit": "Against measurements of liquid metals on crystals with a gap, this method's works of separation did worse than predicting no change. They are those of ideal, clean faces, and can be many times the measured ones, above all on diamond, SiC and nitrides. Our DFT code often warns that a k-mesh, which is shifted off Γ, lacks the crystal's symmetry. For 107 bulk crystals with that warning, the HSE06 gaps were within 0.1 eV of VASP's. Its effect on the slabs is untested.", "warnings": ["Nothing tests how far the two crystals would react in time, or whether this interface could be grown. Other faces, endings or oxygen contents can give very different values."], "caution": "Some of these results are doubtful; see the notes after them.", "substrate": {"formula": "Ba3SiO5", "space_group": "I4/mcm", "lattice_lengths_A": [7.252, 7.252, 11.241], "face": "(001)", "cells_in_the_ending": 1, "outer_planes_before_relaxing": "Ba₂O, O₄ at 1.8 Å, Ba₂Si₂ at 2.8 Å (the cut goes through a plane of Ba₄O₂, and leaves it partly filled, with Ba₂O)", "on_the_relaxed_bare_face": "each element's outermost atom lies at a depth of 0.0 Å for O, 0.0 Å for Ba and 2.6 Å for Si", "hse06_gap_eV": 4.94, "r2scan_rvv10_gap_without_spin_orbit_coupling_eV": 3.93, "spin_orbit_coupling_included": true, "bare_ionisation_energy_eV": 2.91, "bare_electron_affinity_eV": -2.03}, "film": {"formula": "V3Sb", "space_group": "Pm-3n", "lattice_lengths_A": [4.899, 4.899, 4.899], "face": "(100)", "cells_in_the_ending": 1, "outer_planes_before_relaxing": "V, V₂Sb at 1.2 Å, V at 2.4 Å", "on_the_relaxed_bare_face": "each element's outermost atom lies at a depth of 0.0 Å for V and 0.9 Å for Sb", "note": "The lattice lengths are the unstrained crystal's, and the bare levels the strained film's.", "bare_work_function_eV": 3.51}, "fit": "2 cells of V₃Sb(100) on 1 of Ba₃SiO₅(001), with [01-1] along [100], in 52.6 Å² and 112 atoms; the film is strained by +4.7% and +4.7% in the plane and −2.4% along its normal", "values": {"electron_barrier_eV": 2.01, "hole_barrier_eV": 2.93, "work_of_separation_J_per_m2": 1.67, "shortest_distance_across_A": 1.95, "interface_dipole_eV": 3.52}, "standard_errors": {"electron_barrier_eV": 0.1, "hole_barrier_eV": 0.1, "interface_dipole_eV": 0.1}, "definitions": {"electron_barrier_eV": "The substrate's conduction edge less the Fermi level.", "hole_barrier_eV": "The Fermi level less the substrate's valence edge.", "work_of_separation_J_per_m2": "The energy to part the interface into two relaxed slabs, with the film still strained.", "shortest_distance_across_A": "The shortest distance between an atom of the substrate and one of the film.", "interface_dipole_eV": "How far joining raises the film's levels against the substrate's, from where a common vacuum level puts them.", "standard_errors": "Rough allowances for tied endings, a field in a slab, charge in r²SCAN's bands or a semimetal's gap on the k-mesh. They aren't statistical, and leave out the method's own error."}, "search": ["the learned potential PET-MAD, with D3's dispersion, relaxed 32 placings of 2 pairs of endings, and has a work of separation of 1.51 J/m² for this one", "Ba₃SiO₅ ends, before relaxing and in one cell of its face, in Ba₂O, O₄ at 1.8 Å, Ba₂Si₂ at 2.8 Å (the cut goes through a plane of Ba₄O₂, and leaves it partly filled, with Ba₂O)", "V₃Sb ends, before relaxing and in one cell of its face, in V, V₂Sb at 1.2 Å, V at 2.4 Å"], "other_endings": ["in the same DFT with V₃Sb ending in V₂Sb, V at 1.2 Å, V₂Sb at 2.4 Å, which ranks 0.10 J/m² behind: electron barrier 2.80 eV, hole barrier 2.14 eV, dipole +3.27 eV and work of separation 1.60 J/m², with a bare work function of 4.04 eV for V₃Sb and V–O nearest across (its joined cell's furthest atom, of O, moved 1.22 Å; less sure, for a field in a slab, states deep in a bare slab's gap and a rearranged joined cell)"], "bonding": "shortest distance across 1.95 Å (V–O, the film's atom first); contacts within 1.17 times their covalent radii and 0.7 Å of both atoms' shortest: V–O 5.7 per nm² at 1.95–2.03 Å, Sb–Ba 3.8 per nm² at 3.52–3.71 Å, V–Ba 7.6 per nm² at 3.62–4.09 Å", "structure": {"cell_A": [[7.252, 0.0, 0.0], [0.0, 7.252, 0.0], [0.0, 0.0, 50.4]], "symbols": "Ba Ba O O O O O Ba Ba Si Si O O O O Ba Ba Ba Ba O O O O O O Ba Ba Si Si O O O O Ba Ba Ba Ba O O O O O O Ba Ba Si Si O O O O Ba Ba Ba Ba O O O O O O Ba Ba Si Si O O O O Ba Ba O V V Sb V V V Sb V V V Sb V V V Sb V V V Sb V V V Sb V V V Sb V V V Sb V V V Sb V V V Sb V", "substrate_atoms": 72, "positions_from_the_learned_potential_A": [[6.09, 1.93, 7.76], [1.16, 5.32, 7.76], [7.24, 7.24, 7.7], [4.51, 1.06, 9.47], [6.27, 4.45, 9.36], [2.74, 6.19, 9.45], [0.99, 2.77, 9.37], [0.0, 0.0, 10.48], [3.63, 3.63, 10.43], [0.0, 3.62, 10.36], [3.63, 7.25, 10.34], [6.38, 2.66, 11.37], [4.6, 6.38, 11.36], [0.88, 4.6, 11.36], [2.65, 0.86, 11.37], [2.31, 5.93, 13.17], [4.94, 1.32, 13.17], [1.32, 2.31, 13.17], [5.93, 4.94, 13.17], [3.63, 3.63, 13.17], [0.0, 0.0, 13.17], [0.93, 4.55, 15.0], [2.7, 0.93, 15.0], [6.32, 2.7, 15.0], [4.55, 6.32, 15.0], [3.63, 3.63, 15.98], [0.0, 0.0, 15.98], [3.63, 0.0, 15.98], [0.0, 3.63, 15.98], [2.7, 6.32, 16.97], [0.93, 2.7, 16.97], [4.55, 0.93, 16.97], [6.32, 4.55, 16.97], [5.93, 2.31, 18.79], [1.32, 4.94, 18.79], [4.94, 5.93, 18.79], [2.31, 1.32, 18.79], [0.0, 0.0, 18.79], [3.63, 3.63, 18.79], [4.55, 0.93, 20.62], [6.32, 4.55, 20.62], [2.7, 6.32, 20.62], [0.93, 2.7, 20.62], [0.0, 0.0, 21.6], [3.63, 3.63, 21.6], [0.0, 3.63, 21.6], [3.63, 0.0, 21.6], [6.32, 2.7, 22.59], [4.55, 6.32, 22.59], [0.93, 4.55, 22.59], [2.7, 0.93, 22.59], [2.31, 5.95, 24.4], [4.94, 1.3, 24.4], [1.3, 2.32, 24.41], [5.95, 4.94, 24.41], [3.62, 3.62, 24.48], [7.25, 0.01, 24.54], [0.93, 4.55, 26.19], [2.76, 0.97, 26.26], [6.32, 2.72, 26.21], [4.47, 6.25, 26.26], [3.63, 3.62, 26.99], [0.01, 0.01, 27.15], [3.62, 7.24, 27.26], [0.01, 3.64, 27.22], [2.64, 6.41, 28.29], [1.0, 2.66, 28.08], [4.63, 0.82, 28.26], [6.3, 4.62, 28.1], [4.91, 5.69, 29.83], [2.37, 1.6, 29.83], [4.02, 3.14, 31.54], [6.19, 6.18, 42.25], [4.66, 4.65, 42.25], [7.23, 3.6, 42.7], [1.8, 5.41, 41.32], [6.33, 4.51, 40.14], [0.91, 2.68, 40.14], [7.24, 7.22, 40.05], [1.8, 5.41, 38.95], [6.3, 6.28, 37.71], [4.56, 4.54, 37.72], [7.24, 3.6, 37.72], [1.82, 5.39, 36.52], [6.34, 4.49, 35.25], [0.96, 2.67, 35.31], [0.02, 7.2, 35.41], [1.79, 5.4, 34.05], [6.36, 6.29, 33.1], [4.67, 4.32, 33.05], [0.16, 3.57, 32.76], [1.1, 6.05, 31.88], [2.57, 2.55, 42.25], [1.03, 1.03, 42.25], [3.61, 7.22, 42.7], [5.42, 1.79, 41.32], [2.7, 0.89, 40.14], [4.53, 6.31, 40.14], [3.61, 3.6, 40.05], [5.43, 1.78, 38.95], [2.67, 2.66, 37.71], [0.93, 0.92, 37.72], [3.62, 7.22, 37.72], [5.44, 1.77, 36.56], [2.72, 0.89, 35.27], [4.55, 6.26, 35.32], [3.63, 3.6, 35.39], [5.47, 1.75, 34.1], [2.85, 2.57, 33.09], [0.92, 0.85, 33.09], [3.61, 7.07, 32.8], [5.41, 1.82, 32.05]], "relaxed_positions_A": [[6.09, 1.93, 7.76], [1.16, 5.32, 7.76], [7.24, 7.24, 7.7], [4.51, 1.06, 9.47], [6.27, 4.45, 9.36], [2.74, 6.19, 9.45], [0.99, 2.77, 9.37], [0.0, 0.0, 10.48], [3.63, 3.63, 10.43], [0.0, 3.62, 10.36], [3.63, 7.25, 10.34], [6.38, 2.66, 11.37], [4.6, 6.38, 11.36], [0.88, 4.6, 11.36], [2.65, 0.86, 11.37], [2.31, 5.93, 13.17], [4.94, 1.32, 13.17], [1.32, 2.31, 13.17], [5.93, 4.94, 13.17], [3.63, 3.63, 13.17], [0.0, 0.0, 13.17], [0.93, 4.55, 15.0], [2.7, 0.93, 15.0], [6.32, 2.7, 15.0], [4.55, 6.32, 15.0], [3.63, 3.63, 15.98], [0.0, 0.0, 15.98], [3.63, 0.0, 15.98], [0.0, 3.63, 15.98], [2.7, 6.32, 16.97], [0.93, 2.7, 16.97], [4.55, 0.93, 16.97], [6.32, 4.55, 16.97], [5.93, 2.31, 18.79], [1.32, 4.94, 18.79], [4.94, 5.93, 18.79], [2.31, 1.32, 18.79], [0.0, 0.0, 18.79], [3.63, 3.63, 18.79], [4.55, 0.93, 20.62], [6.32, 4.55, 20.62], [2.7, 6.32, 20.62], [0.93, 2.7, 20.62], [0.0, 0.0, 21.6], [3.63, 3.63, 21.6], [0.0, 3.63, 21.6], [3.63, 0.0, 21.6], [6.32, 2.7, 22.59], [4.55, 6.32, 22.59], [0.93, 4.55, 22.59], [2.7, 0.93, 22.59], [2.3, 5.96, 24.42], [4.94, 1.29, 24.42], [1.29, 2.31, 24.43], [5.96, 4.94, 24.43], [3.62, 3.62, 24.46], [7.25, 0.0, 24.51], [0.93, 4.55, 26.19], [2.77, 0.97, 26.24], [6.32, 2.72, 26.19], [4.47, 6.25, 26.24], [3.63, 3.62, 27.0], [-0.01, -0.0, 27.21], [3.63, 7.24, 27.25], [0.0, 3.63, 27.22], [2.63, 6.41, 28.26], [0.99, 2.65, 28.06], [4.63, 0.82, 28.23], [6.28, 4.61, 28.09], [4.87, 5.6, 29.87], [2.38, 1.6, 29.84], [4.03, 3.2, 31.54], [6.18, 6.22, 42.26], [4.64, 4.69, 42.26], [7.22, 3.64, 42.71], [1.78, 5.45, 41.33], [6.31, 4.55, 40.15], [0.89, 2.72, 40.16], [7.23, 7.26, 40.06], [1.79, 5.45, 38.96], [6.29, 6.32, 37.72], [4.54, 4.58, 37.73], [7.23, 3.64, 37.73], [1.81, 5.43, 36.53], [6.34, 4.53, 35.24], [0.98, 2.66, 35.36], [0.02, 7.23, 35.41], [1.76, 5.44, 34.07], [6.38, 6.3, 33.08], [4.74, 4.32, 33.08], [0.2, 3.52, 32.76], [1.15, 6.02, 31.88], [2.55, 2.59, 42.26], [1.02, 1.07, 42.26], [3.6, 7.26, 42.71], [5.41, 1.82, 41.33], [2.69, 0.92, 40.15], [4.52, 6.35, 40.16], [3.6, 3.63, 40.06], [5.41, 1.82, 38.96], [2.66, 2.7, 37.72], [0.92, 0.95, 37.73], [3.6, 7.26, 37.73], [5.45, 1.78, 36.54], [2.7, 0.91, 35.25], [4.59, 6.27, 35.37], [3.62, 3.63, 35.4], [5.45, 1.8, 34.1], [2.89, 2.56, 33.08], [0.94, 0.82, 33.06], [3.66, 7.06, 32.83], [5.36, 1.87, 32.04]], "largest_force_eV_per_A": 0.03}, "notes_on_the_results": {"warnings": ["The slab of Ba₃SiO₅ carries a field, by which its levels are put 0.64 eV lower at the interface than in its middle. The values are less sure for that.", "Alone, the slab of Ba₃SiO₅ has states deep in its gap, as a face that isn't fully reconstructed does. Its bare levels, the dipole and the work may therefore be far from a real surface's, and so may the line-up where the crystals hardly bond.", "The joined cell has rearranged, moving an atom of O in Ba₃SiO₅ by 1.6 Å, and another search could end elsewhere."]}, "run_times": ["structure search with the learned potential PET-MAD and D3 (112 atoms): 363 s on 16 vCPUs (Intel Xeon).", "r²SCAN+rVV10 potentials and edges of a bulk crystal in our DFT code (18 atoms): 9 s on 16 vCPUs (AMD EPYC).", "HSE06 band edges of a bulk crystal in our DFT code (18 atoms): 22 s on 16 vCPUs (Intel Xeon).", "r²SCAN+rVV10 relaxation of a slab in our DFT code, 4 runs (40 to 112 atoms): 55 to 896 s each on 16 vCPUs (AMD EPYC, Intel Xeon).", "r²SCAN+rVV10 single point of a slab in our DFT code (112 atoms): 160 s on 60 vCPUs (Intel Xeon).", "r²SCAN+rVV10 single point of a slab in our DFT code, 3 runs (40 to 72 atoms): 82 to 107 s each on 16 vCPUs (Intel Xeon).", "r²SCAN+rVV10 relaxation of a slab in our DFT code (112 atoms): 2,411 s on 16 vCPUs (Intel Xeon).", "r²SCAN+rVV10 single point of a slab in our DFT code (112 atoms): 1,371 s on 60 vCPUs (Intel Xeon)."]}